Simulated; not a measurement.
{"material": "Fm-3m Cu(111) on Pm-3m Ca₃PN(110)", "family": "metals on semiconductors and insulators", "design": {"substrate": "Ca3PN", "film": "Cu", "fit": 1}, "method": "One abrupt interface between two stoichiometric slabs in vacuum, at 0 K, with the film strained to the substrate. Indices are on the axes of each space group's standard setting. Each crystal was relaxed beforehand in r²SCAN+rVV10 in VASP. The learned potential PET-MAD ranked its faces and endings, and with D3 chose the arrangement, and but for magnetic metals and some other magnets set the film's thinning and inner displacements and each slab's far face, which DFT holds as they are. r²SCAN+rVV10 in our DFT code (PAW, 480 eV, dipole correction) relaxed up to 6 Å on each side of the interface, and the same atoms of each slab alone, for up to three pairs of endings. The values are those of the pair with the highest work of separation less the cost of its two cuts, which is the potential's less what the bare slabs gain in DFT. Band edges are those of the unstrained bulk crystals in HSE06, plus any spin–orbit shift from r²SCAN in VASP, lined up by the atoms' potentials in each slab's middle, and followed to the interface along any field there.", "check_against_measurements": {"summary": "The barriers were compared with published measurements on 249 pairs, whatever face was measured and with a pair's two barriers related by its measured gap, and were 0.45 eV off for electrons and 0.53 for holes (root mean square), with the largest misses on wide gaps. Their differences between two substrates under one metal beat predicting none, though for electrons only narrowly without the gaps of over 5 eV, but those between two metals on one substrate didn't: they were 0.44 eV off against 0.38, though 70% of those measured at 0.2 eV or more had the right sign. The works were compared with those of 62 pairs, mostly from liquid drops on ceramics or glass and then raised by 28% (the median by which the solid metals' calculated surface energies exceed their liquids' measured surface tensions), and were 0.76 J/m² too high on average, most of all on nitrides, SiC and diamond, and their differences were worse than predicting none (1.04 against 0.54 J/m²). The dipole is unchecked. Where two metals' barriers were calculated to differ by 0.65 eV or more, the measured difference was typically a third of that, so a ranking of metals is the calculation's, and may not hold in real contacts. The 25 electron barriers that were calculated at 0.6 eV or less, with 1.5 eV or more for holes, were 0.5 eV too low on average. About a fifth of the library was added after this comparison: most of its magnets, ordered alloys and semimetals, every crystal of over 24 atoms, and those with Pr, Nd or a noble gas. Eleven electron barriers with those metals, seven of them Cr's, were then 0.77 eV off, or 0.43 without Cr on BN, which was 2.2 eV too low. Three more were stopped unfinished.", "properties": {"electron barrier": {"bar": "missed, with an error in a change of substrate of 0.63 eV, against a bar of 0.40 and 1.31 for predicting no change", "least_change_taken_as_resolved": "0.65 eV"}, "hole barrier": {"bar": "missed, with an error in a change of substrate of 0.80 eV, against a bar of 0.40 and 1.71 for predicting no change", "least_change_taken_as_resolved": "0.8 eV"}}, "failed": {"a barrier's change between two metals on one substrate": "an error of 0.44 eV, against a bar of 0.40 and 0.38 for predicting no change", "work of separation": "an error in a change of 1.04 J/m², against a bar of 0.45 and 0.54 for predicting no change"}}, "warnings": ["Nothing tests how far the two crystals would react in time, or whether this interface could be grown. Other faces, endings or oxygen contents can give very different values."], "caution": "Some of these results are doubtful; see the notes after them.", "substrate": {"formula": "Ca3PN", "space_group": "Pm-3m", "lattice_lengths_A": [4.697, 4.697, 4.697], "face": "(110)", "cells_in_the_ending": 1, "outer_planes_before_relaxing": "Ca, CaPN at 1.7 Å (the cut goes through a plane of Ca₂, and leaves it partly filled, with Ca)", "on_the_relaxed_bare_face": "each element's outermost atom lies at a depth of 0.0 Å for Ca, 1.0 Å for N and 1.3 Å for P", "hse06_gap_eV": 1.62, "r2scan_rvv10_gap_without_spin_orbit_coupling_eV": 1.11, "spin_orbit_coupling_included": false, "bare_ionisation_energy_eV": 2.2, "bare_electron_affinity_eV": 0.58}, "film": {"formula": "Cu", "space_group": "Fm-3m", "lattice_lengths_A": [3.569, 3.569, 3.569], "face": "(111)", "cells_in_the_ending": 1, "outer_planes_before_relaxing": "Cu, Cu at 2.1 Å", "note": "The lattice lengths are the unstrained crystal's, and the bare levels the strained film's.", "bare_work_function_eV": 4.87}, "fit": "11 cells of Cu(111) on 2 of Ca₃PN(110), with [2-31] along [1-10], in 62.4 Å² and 136 atoms; the film is strained by +4.7% and −1.8% in the plane and −0.7% along its normal", "values": {"electron_barrier_eV": 1.64, "hole_barrier_eV": -0.02, "work_of_separation_J_per_m2": 1.09, "shortest_distance_across_A": 2.69, "interface_dipole_eV": 2.65}, "standard_errors": {"electron_barrier_eV": 0.2, "hole_barrier_eV": 0.2, "interface_dipole_eV": 0.2}, "definitions": {"electron_barrier_eV": "The substrate's conduction edge less the Fermi level.", "hole_barrier_eV": "The Fermi level less the substrate's valence edge.", "work_of_separation_J_per_m2": "The energy to part the interface into two relaxed slabs, with the film still strained.", "shortest_distance_across_A": "The shortest distance between an atom of the substrate and one of the film.", "interface_dipole_eV": "How far joining raises the film's levels against the substrate's, from where a common vacuum level puts them.", "standard_errors": "Rough allowances for tied endings, a field in a slab, charge in r²SCAN's bands or a semimetal's gap on the k-mesh. They aren't statistical, and leave out the method's own error."}, "search": ["the learned potential PET-MAD, with D3's dispersion, relaxed 32 placings, and has a work of separation of 1.29 J/m² for this one", "Ca₃PN ends, before relaxing and in one cell of its face, in Ca, CaPN at 1.7 Å (the cut goes through a plane of Ca₂, and leaves it partly filled, with Ca)"], "other_endings": [], "bonding": "shortest distance across 2.69 Å (Cu–Ca, the film's atom first); contacts within 1.17 times their covalent radii and 0.7 Å of both atoms' shortest: Cu–Ca 19.2 per nm² at 2.69–3.58 Å", "structure": {"cell_A": [[0.0, 6.643, 0.0], [-9.395, 0.0, 0.0], [0.0, 0.0, 48.0]], "symbols": "Ca Ca P N Ca Ca Ca P N Ca Ca Ca P N Ca Ca Ca P N Ca Ca Ca P N Ca Ca Ca P N Ca Ca Ca P N Ca Ca Ca P N Ca Ca Ca P N Ca Ca Ca P N Ca Ca Ca P N Ca Ca Ca P N Ca Ca Ca P N Ca Ca Ca P N Ca Cu Cu Cu Cu Cu Cu Cu Cu Cu Cu Cu Cu Cu Cu Cu Cu Cu Cu Cu Cu Cu Cu Cu Cu Cu Cu Cu Cu Cu Cu Cu Cu Cu Cu Cu Cu Cu Cu Cu Cu Cu Cu Cu Cu Cu Cu Cu Cu Cu Cu Cu Cu Cu Cu Cu Cu Cu Cu Cu Cu Cu Cu Cu Cu Cu Cu", "substrate_atoms": 70, "positions_from_the_learned_potential_A": [[-2.35, 5.43, 6.68], [-4.7, 3.08, 7.71], [-4.7, 6.52, 8.02], [-2.35, 3.47, 7.74], [-2.35, 1.42, 9.2], [-2.35, 4.7, 9.7], [-4.7, 0.04, 11.1], [-4.7, 3.27, 11.17], [-2.35, 6.62, 11.09], [-2.35, 4.98, 12.75], [-2.35, 1.66, 12.75], [-4.7, 3.32, 14.41], [-4.7, 0.0, 14.41], [-2.35, 3.32, 14.41], [-2.35, 1.66, 16.07], [-2.35, 4.98, 16.07], [-4.7, 0.0, 17.73], [-4.7, 3.32, 17.73], [-2.35, 0.0, 17.73], [-2.35, 4.98, 19.39], [-2.35, 1.66, 19.39], [-4.7, 3.32, 21.05], [-4.7, 0.0, 21.05], [-2.35, 3.32, 21.05], [-2.35, 1.66, 22.71], [-2.35, 4.98, 22.71], [-4.7, 0.01, 24.41], [-4.7, 3.31, 24.14], [-2.35, 6.62, 24.36], [-2.33, 4.65, 25.83], [-2.37, 1.43, 26.3], [-4.68, 2.91, 28.29], [-4.69, 6.52, 27.41], [-2.33, 3.37, 27.75], [-2.31, 5.46, 28.79], [-7.05, 5.43, 6.68], [-0.0, 3.08, 7.71], [-0.01, 6.52, 8.02], [-7.05, 3.47, 7.74], [-7.05, 1.42, 9.2], [-7.05, 4.7, 9.7], [-0.0, 0.04, 11.1], [-0.01, 3.27, 11.17], [-7.05, 6.62, 11.09], [-7.05, 4.98, 12.75], [-7.05, 1.66, 12.75], [0.0, 3.32, 14.41], [0.0, 0.0, 14.41], [-7.05, 3.32, 14.41], [-7.05, 1.66, 16.07], [-7.05, 4.98, 16.07], [0.0, 0.0, 17.73], [0.0, 3.32, 17.73], [-7.05, 0.0, 17.73], [-7.05, 4.98, 19.39], [-7.05, 1.66, 19.39], [0.0, 3.32, 21.05], [0.0, 0.0, 21.05], [-7.05, 3.32, 21.05], [-7.05, 1.66, 22.71], [-7.05, 4.98, 22.71], [-9.39, 0.06, 24.4], [-0.0, 3.31, 24.13], [-7.04, 6.61, 24.36], [-7.06, 4.65, 25.83], [-7.01, 1.42, 26.31], [-9.39, 2.85, 28.25], [-9.39, 6.55, 27.36], [-7.05, 3.37, 27.75], [-7.07, 5.44, 28.79], [-5.36, 2.82, 41.32], [-4.24, 3.76, 39.32], [-3.97, 2.28, 37.3], [-5.42, 2.6, 35.29], [-4.3, 3.51, 33.31], [-4.02, 2.04, 31.27], [-7.07, 4.63, 41.32], [-5.95, 5.57, 39.32], [-5.68, 4.09, 37.3], [-7.11, 4.42, 35.3], [-5.95, 5.35, 33.3], [-5.71, 3.87, 31.24], [-6.21, 0.41, 41.32], [-5.09, 1.34, 39.32], [-4.83, 6.51, 37.3], [-6.27, 0.2, 35.29], [-5.16, 1.11, 33.24], [-4.86, 6.28, 31.14], [-0.23, 4.03, 41.32], [-8.51, 4.97, 39.32], [-8.24, 3.49, 37.3], [-0.3, 3.8, 35.29], [-8.57, 4.71, 33.33], [-8.26, 3.28, 31.2], [-8.78, 6.45, 41.32], [-7.65, 0.74, 39.32], [-7.39, 5.9, 37.3], [-8.82, 6.24, 35.29], [-7.71, 0.57, 33.28], [-7.45, 5.68, 31.45], [-7.92, 2.22, 41.32], [-6.8, 3.16, 39.32], [-6.53, 1.68, 37.3], [-7.99, 2.02, 35.28], [-6.85, 2.95, 33.26], [-6.58, 1.45, 31.19], [-2.8, 3.43, 41.32], [-1.68, 4.36, 39.32], [-1.41, 2.88, 37.3], [-2.85, 3.21, 35.3], [-1.73, 4.15, 33.27], [-1.47, 2.68, 31.16], [-1.94, 5.84, 41.32], [-0.82, 0.14, 39.32], [-0.56, 5.3, 37.3], [-1.99, 5.64, 35.28], [-0.83, 6.57, 33.27], [-0.56, 5.05, 31.26], [-1.09, 1.61, 41.32], [-9.36, 2.55, 39.32], [-9.1, 1.07, 37.3], [-1.13, 1.41, 35.28], [-0.03, 2.34, 33.2], [-9.15, 0.84, 31.15], [-4.51, 5.24, 41.32], [-3.38, 6.18, 39.32], [-3.12, 4.7, 37.3], [-4.55, 5.02, 35.31], [-3.45, 5.96, 33.28], [-3.21, 4.43, 31.32], [-3.65, 1.01, 41.32], [-2.53, 1.95, 39.32], [-2.26, 0.47, 37.3], [-3.71, 0.81, 35.27], [-2.56, 1.75, 33.27], [-2.3, 0.24, 31.33]], "relaxed_positions_A": [[-2.35, 5.43, 6.68], [-4.7, 3.08, 7.71], [-4.7, 6.52, 8.02], [-2.35, 3.47, 7.74], [-2.35, 1.42, 9.2], [-2.35, 4.7, 9.7], [-4.7, 0.04, 11.1], [-4.7, 3.27, 11.17], [-2.35, 6.62, 11.09], [-2.35, 4.98, 12.75], [-2.35, 1.66, 12.75], [-4.7, 3.32, 14.41], [-4.7, 0.0, 14.41], [-2.35, 3.32, 14.41], [-2.35, 1.66, 16.07], [-2.35, 4.98, 16.07], [-4.7, 0.0, 17.73], [-4.7, 3.32, 17.73], [-2.35, 0.0, 17.73], [-2.35, 4.98, 19.39], [-2.35, 1.66, 19.39], [-4.7, 3.32, 21.05], [-4.7, 0.0, 21.05], [-2.35, 3.32, 21.05], [-2.35, 1.66, 22.71], [-2.35, 4.98, 22.71], [-4.7, 0.01, 24.4], [-4.7, 3.31, 24.17], [-2.35, 6.61, 24.38], [-2.33, 4.66, 25.83], [-2.36, 1.44, 26.3], [-4.69, 2.92, 28.26], [-4.7, 6.54, 27.42], [-2.34, 3.39, 27.75], [-2.32, 5.47, 28.8], [-7.05, 5.43, 6.68], [-0.0, 3.08, 7.71], [-0.01, 6.52, 8.02], [-7.05, 3.47, 7.74], [-7.05, 1.42, 9.2], [-7.05, 4.7, 9.7], [-0.0, 0.04, 11.1], [-0.01, 3.27, 11.17], [-7.05, 6.62, 11.09], [-7.05, 4.98, 12.75], [-7.05, 1.66, 12.75], [0.0, 3.32, 14.41], [0.0, 0.0, 14.41], [-7.05, 3.32, 14.41], [-7.05, 1.66, 16.07], [-7.05, 4.98, 16.07], [0.0, 0.0, 17.73], [0.0, 3.32, 17.73], [-7.05, 0.0, 17.73], [-7.05, 4.98, 19.39], [-7.05, 1.66, 19.39], [0.0, 3.32, 21.05], [0.0, 0.0, 21.05], [-7.05, 3.32, 21.05], [-7.05, 1.66, 22.71], [-7.05, 4.98, 22.71], [-9.39, 0.05, 24.39], [0.0, 3.31, 24.16], [-7.04, 6.61, 24.38], [-7.07, 4.66, 25.83], [-7.03, 1.44, 26.3], [-9.39, 2.87, 28.25], [-9.39, 6.55, 27.38], [-7.05, 3.38, 27.75], [-7.07, 5.46, 28.81], [-5.37, 2.83, 41.36], [-4.25, 3.77, 39.35], [-3.99, 2.29, 37.33], [-5.42, 2.6, 35.31], [-4.29, 3.51, 33.32], [-4.01, 2.04, 31.27], [-7.08, 4.64, 41.36], [-5.96, 5.58, 39.35], [-5.69, 4.1, 37.33], [-7.11, 4.43, 35.31], [-5.95, 5.36, 33.31], [-5.71, 3.86, 31.27], [-6.23, 0.42, 41.36], [-5.11, 1.35, 39.35], [-4.84, 6.52, 37.33], [-6.27, 0.2, 35.3], [-5.15, 1.11, 33.25], [-4.86, 6.28, 31.18], [-0.25, 4.04, 41.36], [-8.52, 4.98, 39.35], [-8.26, 3.5, 37.33], [-0.3, 3.81, 35.31], [-8.57, 4.72, 33.34], [-8.27, 3.27, 31.24], [-8.79, 6.46, 41.36], [-7.67, 0.75, 39.35], [-7.4, 5.91, 37.33], [-8.82, 6.24, 35.31], [-7.7, 0.56, 33.29], [-7.44, 5.67, 31.46], [-7.94, 2.23, 41.36], [-6.81, 3.17, 39.35], [-6.55, 1.69, 37.33], [-7.99, 2.02, 35.3], [-6.84, 2.94, 33.27], [-6.58, 1.44, 31.22], [-2.81, 3.44, 41.36], [-1.69, 4.37, 39.35], [-1.42, 2.89, 37.33], [-2.85, 3.22, 35.31], [-1.72, 4.15, 33.29], [-1.46, 2.67, 31.19], [-1.96, 5.85, 41.36], [-0.84, 0.15, 39.35], [-0.57, 5.31, 37.33], [-1.99, 5.64, 35.3], [-0.83, 6.56, 33.28], [-0.57, 5.06, 31.29], [-1.1, 1.63, 41.36], [-9.38, 2.56, 39.35], [-9.11, 1.08, 37.33], [-1.14, 1.41, 35.3], [-0.03, 2.33, 33.23], [-9.14, 0.84, 31.18], [-4.52, 5.25, 41.36], [-3.4, 6.19, 39.35], [-3.13, 4.71, 37.33], [-4.55, 5.03, 35.32], [-3.44, 5.96, 33.29], [-3.2, 4.43, 31.34], [-3.66, 1.02, 41.36], [-2.54, 1.96, 39.35], [-2.28, 0.48, 37.33], [-3.71, 0.81, 35.29], [-2.56, 1.75, 33.28], [-2.3, 0.24, 31.35]], "largest_force_eV_per_A": 0.043}, "notes_on_the_results": {"known_limit": "Against measurements of liquid metals on crystals with a gap, this method's works of separation did worse than predicting no change. They are those of ideal, clean faces, and can be many times the measured ones, above all on diamond, SiC and nitrides. ", "warnings": ["Alone, the slab of Ca₃PN has states deep in its gap, as a face that isn't fully reconstructed does. Its bare levels, the dipole and the work may therefore be far from a real surface's, and so may the line-up where the crystals hardly bond.", "The Fermi level has reached r²SCAN's own valence band, whose carriers hold it back, so the barriers are less sure. The edges are read just behind the relaxed atoms.", "A negative barrier's size isn't reliable, since the edges were corrected after the charge had settled, and the k-mesh misses the band's extremum. It means that there is little or no barrier, and that the other is about the gap."]}, "run_times": ["structure search with the learned potential PET-MAD and D3 (136 atoms): 215 s on 16 vCPUs (AMD EPYC).", "r²SCAN+rVV10 potentials and edges of a bulk crystal in our DFT code (5 atoms): 4 s on 16 vCPUs (AMD EPYC).", "HSE06 band edges of a bulk crystal in our DFT code (5 atoms): 7 s on 16 vCPUs (AMD EPYC).", "r²SCAN+rVV10 relaxation of a slab in our DFT code, 3 runs (66 to 136 atoms): 90 to 721 s each on 16 vCPUs (Intel Xeon).", "r²SCAN+rVV10 single point of a slab in our DFT code (136 atoms): 310 s on 60 vCPUs (AMD EPYC).", "r²SCAN+rVV10 single point of a slab in our DFT code, 2 runs (66 to 70 atoms): 140 to 153 s each on 16 vCPUs (Intel Xeon)."]}